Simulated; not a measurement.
{"title": "A molecule breaks one of a surface atom's bonds (the etchant: F₂; the proton's relay: none; the surface: 4H-SiC(0001), with one F on each top Si atom; the site: 1; the bond: to *C (a back bond); the atom's end groups: F₂; the atom's bonds to the solid: 2; the earlier steps: 1 × F₂)", "sort": "a molecule breaks one of a surface atom's bonds", "series": [{"series": "A molecule breaks one of a surface atom's bonds (the proton's relay: none; the surface: 4H-SiC(0001), with one F on each top Si atom; the site: 1; the bond: to *C (a back bond); the atom's end groups: F₂; the atom's bonds to the solid: 2; the earlier steps: 1 × F₂)", "what_changes": "the etchant", "here": "F₂"}, {"series": "A molecule breaks one of a surface atom's bonds (the etchant: F₂; the proton's relay: none; the atom's end groups: F₂; the atom's bonds to the solid: 2; the earlier steps: 1 × F₂; the kind of bond: one to the solid)", "what_changes": "the surface and its site, and where an atom has unlike bonds the one that breaks", "here": "4H-SiC(0001), with one F on each top Si atom; site 1; (*C)₂SiF₂; bond to *C (a back bond)"}, {"series": "A molecule breaks one of a surface atom's bonds (the etchant: F₂; the proton's relay: none; the surface: 4H-SiC(0001), with one F on each top Si atom; the site: 1; the atom's end groups at first: F; the kind of bond: one to the solid; the earlier steps' gas: F₂)", "what_changes": "the number of earlier steps on that atom", "here": "1, (*C)₂SiF₂, bond to *C (a back bond)"}], "method": "The structures were to be converged with r²SCAN+rVV10 on a slab, in VASP 6.6.1, after any search for them with a learned potential.", "no_result": "The step wasn't searched, since the product of the earlier step (*C)₃SiF + F₂(g) → (*C)₂SiF₂ + *CF rearranged as it relaxed. ", "run_times": ["r²SCAN+rVV10 relaxation in VASP, with the learned potential PET-MAD choosing the steps, 2 runs (120 atoms): 373 to 444 s each on 16 vCPUs (AMD EPYC).", "r²SCAN+rVV10 single point in VASP, after a rough start in RPBE, 4 runs (120 to 122 atoms): 179 to 358 s each on 32 vCPUs (AMD EPYC).", "search for the lowest product with the learned potential PET-MAD and D3(BJ), 2 runs (122 atoms): 381 to 435 s each on 16 vCPUs (AMD EPYC).", "r²SCAN+rVV10 relaxation of a molecule in VASP, with the learned potential PET-MAD choosing the steps (2 atoms): 123 s on 8 vCPUs (AMD EPYC).", "r²SCAN+rVV10 single point of a molecule in VASP, after a rough start in RPBE (2 atoms): 95 s on 8 vCPUs (AMD EPYC).", "r²SCAN+rVV10 relaxation in VASP, with the learned potential PET-MAD choosing the steps, 2 runs (122 atoms): 221 to 308 s each on 32 vCPUs (AMD EPYC, Intel Xeon)."]}